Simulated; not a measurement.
{"material": "amorphous As₂₂Se₄₀.₆Te₃₇.₄", "family": "chalcogenide glasses", "design": {"Ge": 0, "As": 22, "Sb": 0, "Si": 0, "Ga": 0, "chalcogens": {"Se": 52, "Te": 48}}, "nominal_atomic_percent": {"As": 22, "Se": 40.56, "Te": 37.44}, "method": "One small cell of this glass, which a learned potential quenched from the melt. r²SCAN-D3 in the DFT code relaxed the atoms without spin, in a cell whose volume the potential had set, and HSE06 was run on the result. A gap lies between a cell's highest filled and lowest empty levels at Γ. The gap without tail states leaves about four orbitals per hundred atoms out of each band. The formation energy is from the elements' crystals, with no correction. The quench is many orders of magnitude faster than any real melt's, and the glass has no hydrogen or pores, so a deposited film may be denser or lighter. This composition may crystallise or unmix when it is really melted. In tests r²SCAN-D3 lowered the potential's resting cells by 20 to 75 meV/atom, so the potential's structures are approximate.", "check_against_measurements": "None of these values has been checked against measurements.", "atoms_in_the_cell": {"As": 18, "Se": 33, "Te": 30}, "shows_crystalline_order": false, "formation_energy_ev_per_atom": 0.048, "r2scan_gap_ev": 0.918, "r2scan_gap_without_tail_states_ev": 1.251, "hse06_gap_ev": 1.335, "hse06_gap_without_tail_states_ev": 1.682, "relaxation": {"converged": true, "steps": 43, "energy_change_ev": -3.971, "largest_force_left_ev_per_angstrom": 0.068}, "structure_from_the_learned_potential": {"cubic_cell_side_angstrom": 13.822, "positions_angstrom": {"As": [[10.434, 6.796, 10.327], [1.699, 10.191, 8.925], [8.692, 11.425, 2.011], [8.516, 12.983, 12.393], [3.23, 8.054, 6.459], [1.953, 13.799, 13.302], [10.313, 0.918, 5.547], [4.136, 11.297, 5.994], [10.603, 5.939, 0.361], [9.307, 1.946, 0.651], [8.793, 12.822, 8.66], [5.278, 13.103, 8.585], [9.995, 6.963, 3.554], [12.713, 0.954, 2.824], [6.495, 8.572, 2.229], [5.574, 13.7, 1.824], [3.769, 3.494, 2.602], [11.933, 11.572, 6.278]], "Se": [[5.622, 10.993, 9.725], [6.762, 10.564, 0.853], [6.23, 12.404, 6.476], [10.101, 12.046, 0.131], [12.388, 12.384, 2.383], [2.835, 13.276, 5.54], [4.229, 11.144, 3.59], [2.704, 12.906, 11.172], [1.698, 3.382, 13.093], [1.309, 0.949, 2.565], [6.773, 5.882, 11.055], [12.698, 1.134, 5.234], [1.123, 9.235, 6.763], [1.905, 3.009, 9.656], [13.137, 5.723, 5.25], [4.632, 5.231, 4.052], [9.824, 8.328, 12.078], [7.825, 13.593, 2.692], [4.196, 8.872, 3.002], [9.915, 12.356, 5.243], [2.259, 11.905, 0.973], [6.567, 7.479, 5.755], [11.87, 3.873, 8.244], [11.307, 9.246, 6.389], [9.522, 1.368, 12.17], [8.661, 5.918, 1.816], [1.784, 8.038, 10.062], [9.748, 11.862, 10.642], [1.755, 2.928, 3.825], [7.126, 0.522, 9.541], [11.881, 7.098, 2.055], [7.997, 3.834, 4.621], [1.369, 2.274, 7.495]], "Te": [[3.766, 4.772, 12.372], [13.091, 10.808, 9.828], [5.592, 1.311, 13.403], [13.582, 11.15, 4.223], [12.739, 6.088, 11.438], [4.856, 2.699, 6.989], [7.521, 3.414, 7.056], [0.472, 4.94, 0.853], [3.715, 6.95, 8.827], [7.644, 9.428, 4.447], [9.024, 4.649, 11.026], [4.932, 11.932, 11.99], [5.245, 1.651, 3.747], [10.544, 4.738, 4.882], [7.236, 8.143, 12.163], [10.538, 0.944, 8.205], [3.933, 8.832, 12.934], [3.663, 6.567, 0.706], [7.118, 3.454, 0.522], [8.323, 6.864, 7.507], [1.425, 9.877, 13.532], [13.137, 6.064, 7.744], [13.216, 13.549, 10.306], [9.35, 9.412, 7.999], [11.608, 3.515, 0.819], [2.398, 5.848, 5.172], [4.481, 2.729, 9.801], [13.141, 13.549, 13.077], [12.419, 3.425, 10.721], [1.506, 13.515, 7.691]]}}, "structure_relaxed_by_dft": {"cubic_cell_side_angstrom": 13.822, "positions_angstrom": {"As": [[9.764, 6.564, 9.891], [1.409, 9.644, 9.889], [8.853, 10.946, 1.859], [8.638, 12.82, 12.341], [3.046, 8.294, 6.773], [2.305, 0.14, 13.1], [10.743, 1.041, 5.605], [3.892, 11.837, 6.108], [10.063, 5.989, 0.192], [9.516, 1.789, 0.655], [8.876, 13.084, 8.495], [5.356, 13.184, 8.716], [10.2, 6.995, 3.448], [12.92, 0.867, 2.9], [5.961, 8.556, 2.561], [5.842, 13.428, 1.751], [4.756, 3.314, 2.369], [12.032, 11.469, 6.356]], "Se": [[5.645, 10.987, 9.7], [6.825, 10.097, 0.856], [6.214, 12.378, 6.604], [10.11, 11.421, 13.691], [12.78, 12.279, 2.486], [2.995, 0.231, 5.946], [4.024, 11.647, 3.713], [2.894, 12.972, 11.004], [0.876, 4.0, 13.505], [1.465, 0.991, 2.415], [6.327, 5.231, 10.92], [13.151, 0.946, 5.283], [0.953, 9.245, 7.436], [2.214, 3.398, 9.697], [13.525, 6.615, 5.324], [5.249, 5.095, 3.767], [8.545, 8.291, 10.998], [8.051, 13.091, 2.654], [3.745, 9.397, 3.175], [10.226, 12.55, 5.216], [2.591, 12.001, 0.698], [6.219, 7.544, 5.973], [11.669, 4.358, 8.081], [11.096, 9.334, 5.917], [9.871, 1.093, 12.195], [8.419, 6.233, 2.07], [1.579, 7.31, 10.367], [9.485, 11.703, 10.362], [2.112, 3.043, 3.37], [7.223, 0.638, 9.567], [11.716, 7.169, 1.547], [8.509, 3.494, 4.402], [0.73, 2.134, 8.241]], "Te": [[3.343, 4.376, 12.556], [12.697, 10.106, 10.47], [6.011, 1.121, 13.387], [0.059, 11.173, 4.435], [11.975, 6.48, 11.485], [4.871, 4.068, 6.367], [7.631, 3.607, 6.825], [0.866, 4.918, 1.981], [3.796, 7.318, 9.12], [7.28, 9.441, 4.636], [8.697, 4.288, 10.798], [4.895, 11.7, 12.028], [5.553, 1.274, 3.791], [10.782, 4.59, 4.685], [6.938, 7.043, 12.639], [10.732, 1.138, 8.265], [4.107, 8.714, 12.924], [4.105, 6.253, 0.545], [7.33, 3.321, 0.558], [8.405, 6.737, 7.166], [1.615, 9.953, 13.334], [12.984, 6.597, 7.794], [13.012, 12.874, 10.351], [9.244, 9.397, 7.703], [11.27, 3.686, 0.792], [2.219, 6.137, 5.326], [4.561, 2.72, 9.049], [13.49, 0.264, 12.745], [12.469, 3.906, 10.533], [1.433, 13.56, 7.996]]}}, "run_times": ["a learned potential's quench at 0.5 K/ps in LAMMPS, 4 melts to a run, 4 runs (399 to 401 atoms): 5,835 to 5,928 s each on 4 vCPUs (AMD EPYC).", "a learned potential's quench of 6 small cells in LAMMPS (81 atoms): 198 s on 4 vCPUs (AMD EPYC).", "r²SCAN-D3 relaxation, 6 runs (81 to 82 atoms): 223 to 468 s each on 16 vCPUs (AMD EPYC).", "r²SCAN-D3 single point, 6 runs (81 to 82 atoms): 11 to 18 s each on 16 vCPUs (AMD EPYC, Intel Xeon).", "HSE06 single point, 6 runs (81 to 82 atoms): 31 to 87 s each on 16 vCPUs (AMD EPYC, Intel Xeon)."]}